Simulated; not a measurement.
{"material": "Pm-3m SrHg(110) on Pmc2₁ AlGaN₂(100) [wurtzite (11-20)]", "family": "metals on semiconductors and insulators", "design": {"substrate": "AlGaN2", "film": "SrHg", "fit": 1}, "method": "One abrupt interface between two stoichiometric slabs in vacuum, at 0 K, with the film strained to the substrate. Indices are on the axes of each space group's standard setting. Each crystal was relaxed beforehand in r²SCAN+rVV10 in VASP. The learned potential PET-MAD ranked its faces and endings, and with D3 chose the arrangement, and but for magnetic metals and some other magnets set the film's thinning and inner displacements and each slab's far face, which DFT holds as they are. r²SCAN+rVV10 in our DFT code (PAW, 480 eV, dipole correction) relaxed up to 6 Å on each side of the interface, and the same atoms of each slab alone, for up to three pairs of endings. The values are those of the pair with the highest work of separation less the cost of its two cuts, which is the potential's less what the bare slabs gain in DFT. Band edges are those of the unstrained bulk crystals in HSE06, plus any spin–orbit shift from r²SCAN in VASP, lined up by the atoms' potentials in each slab's middle, and followed to the interface along any field there.", "check_against_measurements": {"summary": "The barriers were compared with published measurements on 249 pairs, whatever face was measured and with a pair's two barriers related by its measured gap, and were 0.45 eV off for electrons and 0.53 for holes (root mean square), with the largest misses on wide gaps. Their differences between two substrates under one metal beat predicting none, though for electrons only narrowly without the gaps of over 5 eV, but those between two metals on one substrate didn't: they were 0.44 eV off against 0.38, though 70% of those measured at 0.2 eV or more had the right sign. The works were compared with those of 62 pairs, mostly from liquid drops on ceramics or glass and then raised by 28% (the median by which the solid metals' calculated surface energies exceed their liquids' measured surface tensions), and were 0.76 J/m² too high on average, most of all on nitrides, SiC and diamond, and their differences were worse than predicting none (1.04 against 0.54 J/m²). The dipole is unchecked. Where two metals' barriers were calculated to differ by 0.65 eV or more, the measured difference was typically a third of that, so a ranking of metals is the calculation's, and may not hold in real contacts. The 25 electron barriers that were calculated at 0.6 eV or less, with 1.5 eV or more for holes, were 0.5 eV too low on average. About a fifth of the library was added after this comparison: most of its magnets, ordered alloys and semimetals, every crystal of over 24 atoms, and those with Pr, Nd or a noble gas. Eleven electron barriers with those metals, seven of them Cr's, were then 0.77 eV off, or 0.43 without Cr on BN, which was 2.2 eV too low. Three more were stopped unfinished.", "properties": {"electron barrier": {"bar": "missed, with an error in a change of substrate of 0.63 eV, against a bar of 0.40 and 1.31 for predicting no change", "least_change_taken_as_resolved": "0.65 eV"}, "hole barrier": {"bar": "missed, with an error in a change of substrate of 0.80 eV, against a bar of 0.40 and 1.71 for predicting no change", "least_change_taken_as_resolved": "0.8 eV"}}, "failed": {"a barrier's change between two metals on one substrate": "an error of 0.44 eV, against a bar of 0.40 and 0.38 for predicting no change", "work of separation": "an error in a change of 1.04 J/m², against a bar of 0.45 and 0.54 for predicting no change"}}, "known_limit": "Against measurements of liquid metals on crystals with a gap, this method's works of separation did worse than predicting no change. They are those of ideal, clean faces, and can be many times the measured ones, above all on diamond, SiC and nitrides.", "warnings": ["Under this face, AlGaN₂'s ordered cell has planes with unlike shares of Ga and Al, where a random alloy's are alike. So its bare levels and the values belong to this ordering and ending, and needn't be the alloy's.", "AlGaN₂ is a small ordered cell, which stands for a crystal whose mixed atoms are usually disordered. Its gap and band edges may differ from a random one's by a few tenths of an eV.", "Nothing tests how far the two crystals would react in time, or whether this interface could be grown. Other faces, endings or oxygen contents can give very different values."], "substrate": {"formula": "AlGaN2", "space_group": "Pmc2_1", "lattice_lengths_A": [3.141, 5.435, 5.088], "face": "(100)", "cells_in_the_ending": 1, "outer_planes_before_relaxing": "Ga₂N₂, Al₂N₂ at 1.6 Å", "on_the_relaxed_bare_face": "each element's outermost atom lies at a depth of 0.0 Å for N, 0.2 Å for Ga and 1.5 Å for Al", "hse06_gap_eV": 4.39, "r2scan_rvv10_gap_without_spin_orbit_coupling_eV": 3.55, "spin_orbit_coupling_included": true, "bare_ionisation_energy_eV": 6.97, "bare_electron_affinity_eV": 2.58}, "film": {"formula": "SrHg", "space_group": "Pm-3m", "lattice_lengths_A": [3.949, 3.949, 3.949], "face": "(110)", "cells_in_the_ending": 1, "outer_planes_before_relaxing": "SrHg, SrHg at 2.8 Å", "on_the_relaxed_bare_face": "each element's outermost atom lies at a depth of 0.0 Å for Sr and 0.3 Å for Hg", "note": "The lattice lengths are the unstrained crystal's, and the bare levels the strained film's.", "bare_work_function_eV": 3.0}, "fit": "4 cells of SrHg(110) on 3 of AlGaN₂(100), with [1-10] along [010], in 83.0 Å² and 184 atoms; the film is strained by −2.7% and −3.4% in the plane and +2.2% along its normal", "values": {"electron_barrier_eV": 1.66, "hole_barrier_eV": 2.72, "work_of_separation_J_per_m2": 1.33, "shortest_distance_across_A": 2.52, "interface_dipole_eV": -1.25}, "standard_errors": {}, "definitions": {"electron_barrier_eV": "The substrate's conduction edge less the Fermi level.", "hole_barrier_eV": "The Fermi level less the substrate's valence edge.", "work_of_separation_J_per_m2": "The energy to part the interface into two relaxed slabs, with the film still strained.", "shortest_distance_across_A": "The shortest distance between an atom of the substrate and one of the film.", "interface_dipole_eV": "How far joining raises the film's levels against the substrate's, from where a common vacuum level puts them."}, "search": ["the learned potential PET-MAD, with D3's dispersion, relaxed 32 placings of 2 pairs of endings, and has a work of separation of 1.42 J/m² for this one", "AlGaN₂ ends, before relaxing and in one cell of its face, in Ga₂N₂, Al₂N₂ at 1.6 Å", "SrHg ends, before relaxing and in one cell of its face, in SrHg, SrHg at 2.8 Å", "AlGaN₂'s indices are on its ordered cell's axes, and its (100) is the (11-20) face of its parent wurtzite"], "other_endings": ["in the same DFT with AlGaN₂ ending in Al₂N₂, Ga₂N₂ at 1.6 Å, which ranks 0.24 J/m² behind: electron barrier 1.45 eV, hole barrier 2.94 eV, dipole −0.76 eV and work of separation 1.09 J/m², with a bare ionisation energy of 6.69 eV for AlGaN₂ and Sr–N nearest across (its joined cell's furthest atom, of Sr, moved 0.47 Å)"], "bonding": "shortest distance across 2.52 Å (Sr–N, the film's atom first); contacts within 1.17 times their covalent radii and 0.7 Å of both atoms' shortest: Sr–N 7.2 per nm² at 2.52–2.96 Å, Hg–Ga 4.8 per nm² at 2.83–2.85 Å, Sr–Ga 4.8 per nm² at 3.02–3.17 Å", "structure": {"cell_A": [[0.0, 5.435, 0.0], [-15.263, 0.0, 0.0], [0.0, 0.0, 44.8]], "symbols": "Al Al N N Ga Ga N N Al Al N N Ga Ga N N Al Al N N Ga Ga N N Al Al N N Ga Ga N N Al Al N N Ga Ga N N Al Al N N Ga Ga N N Al Al N N Ga Ga N N Al Al N N Ga Ga N N Al Al N N Ga Ga N N Al Al N N Ga Ga N N Al Al N N Ga Ga N N Al Al N N Ga Ga N N Al Al N N Ga Ga N N Al Al N N Ga Ga N N Al Al N N Ga Ga N N Al Al N N Ga Ga N N Al Al N N Ga Ga N N Al Al N N Ga Ga N N Sr Hg Sr Hg Sr Hg Sr Hg Sr Hg Sr Hg Sr Hg Sr Hg Sr Hg Sr Hg Sr Hg Sr Hg Sr Hg Sr Hg Sr Hg Sr Hg Sr Hg Sr Hg Sr Hg Sr Hg", "substrate_atoms": 144, "positions_from_the_learned_potential_A": [[-7.73, 3.44, 7.07], [-5.18, 1.99, 7.06], [-9.49, 3.59, 6.85], [-6.94, 1.84, 6.85], [-5.08, 4.53, 8.37], [-7.62, 0.9, 8.37], [-7.04, 4.5, 8.42], [-9.58, 0.94, 8.42], [-7.63, 3.61, 10.01], [-5.09, 1.82, 10.01], [-9.53, 3.59, 9.99], [-6.98, 1.84, 9.99], [-5.08, 4.52, 11.56], [-7.63, 0.91, 11.56], [-7.04, 4.49, 11.56], [-9.59, 0.94, 11.56], [-7.63, 3.62, 13.13], [-5.09, 1.82, 13.13], [-9.52, 3.58, 13.13], [-6.98, 1.85, 13.13], [-5.09, 4.52, 14.7], [-7.63, 0.92, 14.7], [-7.05, 4.49, 14.7], [-9.6, 0.94, 14.7], [-7.63, 3.62, 16.27], [-5.09, 1.82, 16.27], [-9.52, 3.58, 16.27], [-6.98, 1.85, 16.27], [-5.09, 4.52, 17.84], [-7.63, 0.92, 17.84], [-7.05, 4.49, 17.84], [-9.6, 0.94, 17.84], [-7.64, 3.61, 19.4], [-5.1, 1.81, 19.39], [-9.52, 3.59, 19.43], [-6.98, 1.84, 19.43], [-5.09, 4.52, 20.92], [-7.65, 0.88, 20.97], [-7.05, 4.45, 21.0], [-9.6, 0.97, 21.0], [-7.65, 3.54, 22.54], [-5.1, 1.82, 22.5], [-9.54, 3.64, 22.61], [-6.99, 1.77, 22.57], [-5.24, 4.69, 23.84], [-7.63, 0.74, 24.13], [-7.04, 4.32, 24.14], [-9.53, 1.05, 24.13], [-2.64, 3.44, 7.07], [-0.09, 1.99, 7.06], [-4.4, 3.59, 6.85], [-1.85, 1.84, 6.85], [-15.25, 4.53, 8.37], [-2.53, 0.9, 8.37], [-1.95, 4.5, 8.42], [-4.49, 0.94, 8.42], [-2.54, 3.61, 10.01], [-15.26, 1.82, 10.01], [-4.44, 3.59, 9.99], [-1.89, 1.84, 9.99], [-15.26, 4.52, 11.56], [-2.54, 0.91, 11.56], [-1.96, 4.49, 11.56], [-4.5, 0.94, 11.56], [-2.54, 3.62, 13.13], [-0.0, 1.82, 13.13], [-4.43, 3.58, 13.13], [-1.89, 1.85, 13.13], [-0.0, 4.52, 14.7], [-2.55, 0.92, 14.7], [-1.96, 4.49, 14.7], [-4.51, 0.94, 14.7], [-2.54, 3.62, 16.27], [-0.0, 1.82, 16.27], [-4.43, 3.58, 16.27], [-1.89, 1.85, 16.27], [-0.0, 4.52, 17.84], [-2.55, 0.92, 17.84], [-1.96, 4.49, 17.84], [-4.51, 0.94, 17.84], [-2.54, 3.61, 19.4], [-0.0, 1.83, 19.4], [-4.43, 3.57, 19.41], [-1.89, 1.84, 19.43], [-0.02, 4.56, 20.97], [-2.55, 0.89, 20.98], [-1.97, 4.47, 20.99], [-4.51, 0.93, 20.96], [-2.52, 3.58, 22.58], [-0.02, 1.9, 22.54], [-4.42, 3.57, 22.56], [-1.9, 1.8, 22.61], [-15.26, 4.7, 24.13], [-2.63, 0.72, 24.09], [-1.9, 4.39, 24.13], [-4.52, 0.94, 24.03], [-12.81, 3.44, 7.07], [-10.27, 1.99, 7.06], [-14.57, 3.59, 6.85], [-12.03, 1.84, 6.85], [-10.17, 4.53, 8.37], [-12.71, 0.9, 8.37], [-12.12, 4.5, 8.42], [-14.67, 0.94, 8.42], [-12.72, 3.61, 10.01], [-10.17, 1.82, 10.01], [-14.61, 3.59, 9.99], [-12.07, 1.84, 9.99], [-10.17, 4.52, 11.56], [-12.72, 0.91, 11.56], [-12.13, 4.49, 11.56], [-14.68, 0.94, 11.56], [-12.72, 3.62, 13.13], [-10.18, 1.82, 13.13], [-14.61, 3.58, 13.13], [-12.06, 1.85, 13.13], [-10.18, 4.52, 14.7], [-12.72, 0.92, 14.7], [-12.14, 4.49, 14.7], [-14.68, 0.94, 14.7], [-12.72, 3.62, 16.27], [-10.18, 1.82, 16.27], [-14.61, 3.58, 16.27], [-12.06, 1.85, 16.27], [-10.18, 4.52, 17.84], [-12.72, 0.92, 17.84], [-12.14, 4.49, 17.84], [-14.68, 0.94, 17.84], [-12.73, 3.63, 19.39], [-10.17, 1.82, 19.4], [-14.62, 3.6, 19.43], [-12.06, 1.87, 19.41], [-10.18, 4.55, 20.97], [-12.72, 0.92, 20.93], [-12.14, 4.5, 20.96], [-14.68, 0.98, 20.99], [-12.74, 3.62, 22.5], [-10.15, 1.86, 22.58], [-14.62, 3.66, 22.57], [-12.05, 1.87, 22.56], [-10.26, 4.73, 24.09], [-12.87, 0.75, 23.84], [-12.14, 4.5, 24.03], [-14.67, 1.12, 24.14], [-4.79, 2.72, 37.95], [-6.7, 5.43, 37.69], [-4.78, 5.43, 34.98], [-6.69, 2.72, 35.12], [-4.78, 2.72, 32.19], [-6.69, 0.0, 32.19], [-4.78, 5.43, 29.39], [-6.72, 2.78, 29.06], [-4.79, 2.35, 26.06], [-6.85, 0.11, 26.88], [-8.6, 2.72, 37.95], [-10.51, 5.43, 37.69], [-8.6, 5.43, 34.98], [-10.51, 2.72, 35.12], [-8.6, 2.72, 32.19], [-10.51, 0.0, 32.19], [-8.6, 0.02, 29.5], [-10.47, 2.71, 29.03], [-8.56, 2.89, 25.96], [-10.41, 0.15, 26.87], [-12.42, 2.72, 37.95], [-14.33, 5.43, 37.69], [-12.42, 5.43, 34.98], [-14.32, 2.72, 35.12], [-12.42, 2.72, 32.19], [-14.32, 0.0, 32.19], [-12.41, 0.01, 29.39], [-14.35, 2.66, 29.06], [-12.43, 3.08, 26.06], [-14.49, 5.32, 26.89], [-0.97, 2.72, 37.95], [-2.88, 5.43, 37.69], [-0.97, 5.43, 34.98], [-2.87, 2.72, 35.12], [-0.97, 2.72, 32.19], [-2.88, 0.0, 32.19], [-0.97, 5.42, 29.5], [-2.83, 2.73, 29.03], [-0.93, 2.54, 25.96], [-2.77, 5.28, 26.86]], "relaxed_positions_A": [[-7.73, 3.44, 7.07], [-5.18, 1.99, 7.06], [-9.49, 3.59, 6.85], [-6.94, 1.84, 6.85], [-5.08, 4.53, 8.37], [-7.62, 0.9, 8.37], [-7.04, 4.5, 8.42], [-9.58, 0.94, 8.42], [-7.63, 3.61, 10.01], [-5.09, 1.82, 10.01], [-9.53, 3.59, 9.99], [-6.98, 1.84, 9.99], [-5.08, 4.52, 11.56], [-7.63, 0.91, 11.56], [-7.04, 4.49, 11.56], [-9.59, 0.94, 11.56], [-7.63, 3.62, 13.13], [-5.09, 1.82, 13.13], [-9.52, 3.58, 13.13], [-6.98, 1.85, 13.13], [-5.09, 4.52, 14.7], [-7.63, 0.92, 14.7], [-7.05, 4.49, 14.7], [-9.6, 0.94, 14.7], [-7.63, 3.62, 16.27], [-5.09, 1.82, 16.27], [-9.52, 3.58, 16.27], [-6.98, 1.85, 16.27], [-5.09, 4.52, 17.84], [-7.63, 0.92, 17.84], [-7.05, 4.49, 17.84], [-9.6, 0.94, 17.84], [-7.64, 3.61, 19.41], [-5.1, 1.81, 19.4], [-9.53, 3.6, 19.42], [-6.99, 1.84, 19.42], [-5.09, 4.52, 20.95], [-7.65, 0.88, 20.99], [-7.05, 4.46, 20.99], [-9.6, 0.97, 21.0], [-7.65, 3.55, 22.56], [-5.11, 1.82, 22.52], [-9.53, 3.63, 22.59], [-6.99, 1.79, 22.57], [-5.24, 4.69, 23.88], [-7.62, 0.77, 24.19], [-7.05, 4.34, 24.13], [-9.53, 1.05, 24.14], [-2.64, 3.44, 7.07], [-0.09, 1.99, 7.06], [-4.4, 3.59, 6.85], [-1.85, 1.84, 6.85], [-15.25, 4.53, 8.37], [-2.53, 0.9, 8.37], [-1.95, 4.5, 8.42], [-4.49, 0.94, 8.42], [-2.54, 3.61, 10.01], [-15.26, 1.82, 10.01], [-4.44, 3.59, 9.99], [-1.89, 1.84, 9.99], [-15.26, 4.52, 11.56], [-2.54, 0.91, 11.56], [-1.96, 4.49, 11.56], [-4.5, 0.94, 11.56], [-2.54, 3.62, 13.13], [-0.0, 1.82, 13.13], [-4.43, 3.58, 13.13], [-1.89, 1.85, 13.13], [-0.0, 4.52, 14.7], [-2.55, 0.92, 14.7], [-1.96, 4.49, 14.7], [-4.51, 0.94, 14.7], [-2.54, 3.62, 16.27], [-0.0, 1.82, 16.27], [-4.43, 3.58, 16.27], [-1.89, 1.85, 16.27], [-0.0, 4.52, 17.84], [-2.55, 0.92, 17.84], [-1.96, 4.49, 17.84], [-4.51, 0.94, 17.84], [-2.54, 3.61, 19.42], [-0.0, 1.83, 19.41], [-4.43, 3.58, 19.41], [-1.89, 1.84, 19.42], [-0.02, 4.55, 20.99], [-2.55, 0.89, 20.99], [-1.97, 4.47, 21.0], [-4.51, 0.94, 20.96], [-2.52, 3.57, 22.6], [-0.02, 1.89, 22.56], [-4.43, 3.57, 22.56], [-1.9, 1.8, 22.59], [-15.25, 4.66, 24.19], [-2.6, 0.74, 24.13], [-1.9, 4.38, 24.14], [-4.5, 0.94, 24.02], [-12.81, 3.44, 7.07], [-10.27, 1.99, 7.06], [-14.57, 3.59, 6.85], [-12.03, 1.84, 6.85], [-10.17, 4.53, 8.37], [-12.71, 0.9, 8.37], [-12.12, 4.5, 8.42], [-14.67, 0.94, 8.42], [-12.72, 3.61, 10.01], [-10.17, 1.82, 10.01], [-14.61, 3.59, 9.99], [-12.07, 1.84, 9.99], [-10.17, 4.52, 11.56], [-12.72, 0.91, 11.56], [-12.13, 4.49, 11.56], [-14.68, 0.94, 11.56], [-12.72, 3.62, 13.13], [-10.18, 1.82, 13.13], [-14.61, 3.58, 13.13], [-12.06, 1.85, 13.13], [-10.18, 4.52, 14.7], [-12.72, 0.92, 14.7], [-12.14, 4.49, 14.7], [-14.68, 0.94, 14.7], [-12.72, 3.62, 16.27], [-10.18, 1.82, 16.27], [-14.61, 3.58, 16.27], [-12.06, 1.85, 16.27], [-10.18, 4.52, 17.84], [-12.72, 0.92, 17.84], [-12.14, 4.49, 17.84], [-14.68, 0.94, 17.84], [-12.73, 3.62, 19.4], [-10.17, 1.83, 19.42], [-14.62, 3.6, 19.42], [-12.07, 1.86, 19.41], [-10.18, 4.54, 20.99], [-12.73, 0.91, 20.95], [-12.14, 4.5, 20.96], [-14.68, 0.98, 20.99], [-12.74, 3.61, 22.52], [-10.15, 1.86, 22.6], [-14.62, 3.65, 22.57], [-12.06, 1.86, 22.56], [-10.23, 4.69, 24.13], [-12.87, 0.74, 23.88], [-12.13, 4.49, 24.02], [-14.68, 1.1, 24.13], [-4.68, 2.72, 37.91], [-6.6, 5.44, 37.66], [-4.68, 5.44, 34.94], [-6.59, 2.72, 35.09], [-4.68, 2.72, 32.15], [-6.59, 0.0, 32.15], [-4.68, 5.38, 29.34], [-6.61, 2.73, 29.12], [-4.62, 2.39, 26.09], [-6.75, 0.24, 26.85], [-8.5, 2.72, 37.91], [-10.41, 5.44, 37.66], [-8.5, 5.44, 34.94], [-10.4, 2.72, 35.09], [-8.5, 2.72, 32.15], [-10.4, 0.0, 32.15], [-8.5, 0.0, 29.47], [-10.36, 2.7, 29.16], [-8.41, 2.99, 26.09], [-10.31, 0.23, 26.79], [-12.31, 2.72, 37.91], [-14.23, 5.44, 37.66], [-12.31, 5.44, 34.94], [-14.22, 2.72, 35.09], [-12.31, 2.72, 32.15], [-14.22, 0.0, 32.15], [-12.31, 0.06, 29.34], [-14.25, 2.71, 29.12], [-12.25, 3.05, 26.09], [-14.38, 5.19, 26.85], [-0.87, 2.72, 37.91], [-2.78, 5.44, 37.66], [-0.87, 5.44, 34.94], [-2.77, 2.72, 35.09], [-0.87, 2.72, 32.15], [-2.77, 0.0, 32.15], [-0.87, 5.43, 29.47], [-2.73, 2.73, 29.15], [-0.78, 2.45, 26.08], [-2.68, 5.2, 26.79]], "largest_force_eV_per_A": 0.052}, "run_times": ["structure search with the learned potential PET-MAD and D3 (184 atoms): 556 s on 16 vCPUs (AMD EPYC).", "r²SCAN+rVV10 potentials and edges of a bulk crystal in our DFT code (8 atoms): 5 s on 16 vCPUs (AMD EPYC).", "HSE06 band edges of a bulk crystal in our DFT code (8 atoms): 7 s on 16 vCPUs (AMD EPYC).", "r²SCAN+rVV10 relaxation of a slab in our DFT code, 5 runs (40 to 184 atoms): 75 to 1,482 s each on 16 vCPUs (Intel Xeon).", "r²SCAN+rVV10 single point of a slab in our DFT code, 5 runs (40 to 184 atoms): 69 to 342 s each on 16 vCPUs (Intel Xeon)."]}